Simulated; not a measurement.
{"material": "amorphous Si₅₅Y₃₅Ta₁₀ oxynitride with 10% N", "family": "silicate, aluminate and oxynitride glasses", "design": {"Al": 0, "Mg": 0, "Sr": 0, "La": 0, "Y": 35, "Sc": 0, "Ta": 10, "Ti": 0, "nitrogen": 10}, "nominal_atomic_percent": {"Si": 19.74, "Y": 12.56, "Ta": 3.59, "O": 57.69, "N": 6.41}, "method": "One small cell of this glass, which a learned potential quenched from the melt. r²SCAN in the DFT code relaxed the atoms without spin, in a cell whose volume the potential had set, and HSE06 was run on the result. A gap lies between a cell's highest filled and lowest empty levels at Γ, so tail and defect states count. The formation energy is from the elements' crystals and O₂ and N₂ molecules, with no correction. The quench is many orders of magnitude faster than any real melt's, and the glass has no hydrogen or pores, so a deposited film may be denser or lighter. This composition may crystallise, unmix or lose nitrogen when it is really melted.", "check_against_measurements": "None of these values has been checked against measurements.", "atoms_in_the_cell": {"N": 5, "O": 45, "Si": 15, "Ta": 3, "Y": 10}, "shows_crystalline_order": false, "formation_energy_ev_per_atom": -3.034, "r2scan_gap_ev": 3.81, "hse06_gap_ev": 4.83, "relaxation": {"converged": true, "steps": 7, "energy_change_ev": -0.134, "largest_force_left_ev_per_angstrom": 0.036}, "structure_from_the_learned_potential": {"cubic_cell_side_angstrom": 10.233, "positions_angstrom": {"N": [[1.574, 1.646, 9.541], [5.873, 8.527, 5.294], [9.467, 5.016, 7.332], [9.588, 8.652, 3.927], [7.686, 6.649, 3.902]], "O": [[7.179, 1.576, 8.96], [6.501, 5.08, 6.002], [7.052, 9.489, 10.147], [9.738, 1.587, 3.139], [3.923, 4.558, 0.217], [9.304, 8.623, 6.613], [9.696, 7.922, 9.042], [2.588, 2.339, 3.525], [8.84, 5.491, 10.004], [1.637, 3.625, 6.555], [0.651, 0.12, 5.66], [6.533, 1.412, 1.176], [8.361, 0.597, 5.203], [1.617, 8.849, 7.72], [5.818, 0.005, 7.262], [4.629, 1.999, 8.939], [6.189, 2.498, 6.81], [0.074, 6.359, 2.657], [3.628, 1.321, 5.867], [9.787, 0.306, 8.278], [4.962, 3.179, 4.529], [1.006, 4.836, 9.466], [2.642, 7.096, 9.471], [2.28, 7.575, 4.827], [5.276, 7.401, 0.508], [6.487, 8.829, 2.735], [3.482, 9.664, 9.468], [8.901, 7.923, 1.466], [3.293, 0.945, 1.24], [9.595, 3.01, 5.434], [0.295, 5.464, 5.054], [4.548, 0.446, 3.312], [5.069, 6.606, 3.29], [6.243, 4.51, 8.572], [9.164, 0.952, 0.384], [9.464, 2.942, 9.049], [4.129, 4.076, 6.941], [2.029, 10.007, 3.262], [7.43, 2.614, 4.012], [2.571, 6.357, 2.019], [4.088, 8.29, 7.359], [2.815, 4.797, 4.298], [1.295, 9.446, 0.55], [5.957, 4.813, 1.694], [6.756, 7.676, 7.776]], "Si": [[8.88, 2.018, 4.399], [6.242, 7.701, 3.86], [9.527, 9.62, 5.27], [5.775, 4.131, 7.09], [3.056, 0.942, 2.89], [10.15, 1.508, 9.328], [0.148, 4.241, 6.147], [10.198, 9.001, 7.977], [9.683, 4.57, 8.946], [5.687, 8.578, 6.94], [7.557, 0.759, 0.095], [2.981, 8.354, 8.578], [2.333, 0.344, 0.022], [5.838, 1.44, 8.026], [8.991, 7.365, 3.027]], "Ta": [[1.675, 6.181, 3.86], [4.41, 6.024, 1.402], [3.236, 3.115, 5.242]], "Y": [[6.466, 4.581, 3.817], [7.551, 7.33, 9.924], [2.584, 9.589, 5.512], [5.957, 1.027, 4.892], [0.725, 6.785, 0.373], [10.206, 9.993, 2.208], [8.158, 6.57, 6.285], [2.71, 3.587, 8.78], [5.888, 3.357, 0.106], [5.253, 9.68, 1.298]]}}, "structure_relaxed_by_dft": {"cubic_cell_side_angstrom": 10.233, "positions_angstrom": {"N": [[1.556, 1.646, 9.55], [5.92, 8.515, 5.308], [9.487, 5.042, 7.331], [9.56, 8.715, 3.909], [7.706, 6.659, 3.905]], "O": [[7.147, 1.603, 8.976], [6.527, 5.054, 6.003], [7.024, 9.49, 10.139], [9.765, 1.603, 3.173], [3.931, 4.558, 0.196], [9.314, 8.622, 6.606], [9.692, 7.934, 9.046], [2.595, 2.335, 3.547], [8.817, 5.49, 9.988], [1.634, 3.59, 6.564], [0.645, 0.161, 5.652], [6.525, 1.399, 1.183], [8.354, 0.602, 5.224], [1.604, 8.886, 7.711], [5.823, 10.225, 7.296], [4.611, 2.024, 8.903], [6.19, 2.477, 6.792], [0.096, 6.392, 2.669], [3.636, 1.292, 5.847], [9.781, 0.322, 8.261], [4.977, 3.172, 4.518], [1.001, 4.842, 9.473], [2.627, 7.115, 9.435], [2.252, 7.563, 4.804], [5.273, 7.364, 0.55], [6.475, 8.83, 2.735], [3.483, 9.67, 9.463], [8.907, 7.935, 1.468], [3.274, 0.922, 1.247], [9.556, 3.038, 5.446], [0.319, 5.436, 5.037], [4.557, 0.462, 3.305], [5.091, 6.607, 3.294], [6.245, 4.476, 8.57], [9.136, 0.96, 0.371], [9.475, 2.956, 9.016], [4.144, 4.052, 6.924], [2.03, 10.014, 3.269], [7.422, 2.572, 3.989], [2.605, 6.369, 2.019], [4.077, 8.297, 7.348], [2.831, 4.781, 4.317], [1.291, 9.414, 0.541], [5.939, 4.765, 1.726], [6.734, 7.659, 7.801]], "Si": [[8.881, 2.009, 4.416], [6.254, 7.699, 3.859], [9.528, 9.638, 5.278], [5.784, 4.109, 7.084], [3.061, 0.946, 2.896], [10.131, 1.518, 9.32], [0.159, 4.238, 6.152], [10.184, 9.017, 7.974], [9.687, 4.591, 8.943], [5.684, 8.571, 6.946], [7.533, 0.759, 0.087], [2.967, 8.373, 8.56], [2.315, 0.328, 0.019], [5.828, 1.443, 8.016], [9.01, 7.389, 3.035]], "Ta": [[1.697, 6.155, 3.854], [4.427, 5.989, 1.435], [3.266, 3.09, 5.243]], "Y": [[6.528, 4.57, 3.821], [7.58, 7.348, 9.94], [2.549, 9.585, 5.499], [5.959, 1.02, 4.895], [0.748, 6.812, 0.388], [10.212, 10.023, 2.214], [8.158, 6.572, 6.298], [2.695, 3.595, 8.755], [5.849, 3.346, 0.101], [5.241, 9.683, 1.306]]}}, "run_times": ["a learned potential's quench at 7 K/ps in LAMMPS, 4 melts to a run, 4 runs (398 to 401 atoms): 3,044 to 3,088 s each on 4 vCPUs (Intel Xeon).", "a learned potential's quench of 6 small cells in LAMMPS (81 atoms): 269 s on 4 vCPUs (AMD EPYC).", "r²SCAN relaxation, 6 runs (78 to 81 atoms): 27 to 185 s each on 16 vCPUs (AMD EPYC, Intel Xeon).", "r²SCAN single point, 6 runs (78 to 81 atoms): 11 to 15 s each on 16 vCPUs (Intel Xeon).", "HSE06 single point, 6 runs (78 to 81 atoms): 28 to 38 s each on 16 vCPUs (Intel Xeon)."]}